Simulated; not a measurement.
{"property": "segregation of a dopant, solute or vacancy to a planar fault", "host": "Al3Sc", "host_structure": "L1₂", "fault": "antiphase boundary on (1 1 1), with a shift of 1/2[1 -1 0]", "guest": "Co on a site of Al", "series": ["Guests on sites of Al at the antiphase boundary on (1 1 1), with a shift of 1/2[1 -1 0] in L1₂ Al3Sc"], "definition": "A segregation energy is that of the cell with the guest at a site, less that with it at the reference, 10.6 Å from the fault's middle. A negative one means that the fault binds the guest.", "method": "r²SCAN in our DFT code, with plane waves and PAW, in a fixed periodic cell of 120 sites, in which the faults lie 24 Å apart and the guest 10.0 Å from its images. The learned potential PET-MAD, which knows no charge, relaxed 15 starts, with the guest or its neighbours pushed off each site. r²SCAN relaxed every atom, from each ideal site and from a form off it, keeping each start's symmetry. The plane waves faded out smoothly about a cutoff of 510 eV, with Gaussian smearing of 0.2 eV, and energies are taken to zero width. It was relaxed on 3×3×1 k-points, and its energy is on 7×7×2. Our DFT code's search for lower electronic states ran on each final structure, on the coarser mesh, and included magnetic ones. PBEsol and RPBE repeated the main sites as single points on r²SCAN's structures, at 390 and 390 eV. The structures were scaled by 0.996 for PBEsol and 1.013 for RPBE, which brings the pure host to that functional's own volume. As one of a random few per cent, r²SCAN's single points were repeated in VASP 6.6.1, at 520 eV and from our DFT code's moments, on the coarser mesh and with our DFT code's change to the finer one added. There is no spin–orbit coupling, and no vibration or temperature. Neighbours are listed out to 3.53 Å, or to 1.22 times the nearest one's distance if that is more.", "known_errors": "These segregation energies haven't been checked against measurements. Wider or longer cells, or denser k-meshes, moved the energies of ten substitutional solutes in nonmagnetic elemental metals by 0.005 eV (5%) on average, and at most by 0.02. Larger cells weren't tried in compounds. A search with three times the starts and no symmetry changed one of 13 cases drawn at random, none of them an interstitial, by over 0.01 eV. That was Ni in TiN, by 0.06, which can leave its site in several directions. A metal's expansion is an estimate, corrected by the finer mesh's stress and a guessed stiffness, and can differ by 0.05 Å from its relaxed structure's.", "doubts": ["Some of these results are doubtful; see the notes after them."], "segregation_energy_on_the_site_nearest_the_fault's_middle_eV": {"r2SCAN": 0.153, "PBEsol": 0.216, "RPBE": 0.22, "r2SCAN in VASP": 0.151}, "agreement": "The methods agree on the sign. They span 0.069, or 37% of their mean size.", "lowest_site_near_the_fault": {"height_ang": -1.1, "segregation_energy_eV": {"r2SCAN": -0.07, "PBEsol": -0.028, "RPBE": -0.025, "r2SCAN in VASP": -0.091}}, "sites": [{"height_ang": -1.05, "segregation_energy_eV": {"r2SCAN": 0.153, "PBEsol": 0.216, "RPBE": 0.22, "r2SCAN in VASP": 0.151}, "r2SCAN": {"without_the_guest": {"neighbours_ang": "1 Al at 2.796, 2 Al at 2.881, 1 Sc at 2.891, 2 Al at 2.899, 1 Sc at 2.902, 1 Al at 2.921, 1 Al at 2.966, 1 Sc at 2.985, 1 Al at 2.991, 1 Sc at 3.035", "bader_charge_e": -0.46}, "neighbours_ang": "1 Al at 2.739, 1 Al at 2.749, 1 Al at 2.775, 1 Al at 2.789, 1 Al at 2.837, 1 Al at 2.849, 1 Al at 2.864, 1 Sc at 2.885, 1 Al at 2.891, 1 Sc at 2.895, 1 Sc at 2.954, 1 Sc at 3.002", "move_off_the_site_ang": 0.03, "bader_charge_e": -0.98, "moment_muB": 1.59, "segregation_on_the_coarser_mesh_eV": 0.145}}, {"height_ang": -1.1, "segregation_energy_eV": {"r2SCAN": -0.07, "PBEsol": -0.028, "RPBE": -0.025, "r2SCAN in VASP": -0.091}, "r2SCAN": {"without_the_guest": {"neighbours_ang": "1 Al at 2.868, 2 Al at 2.882, 2 Sc at 2.894, 2 Al at 2.898, 2 Al at 2.921, 1 Sc at 2.928, 2 Al at 2.945", "bader_charge_e": -0.26}, "neighbours_ang": "1 Al at 2.549, 2 Al at 2.560, 2 Al at 2.777, 2 Al at 2.922, 2 Sc at 2.949, 1 Sc at 3.169, 2 Al at 3.274", "move_off_the_site_ang": 0.43, "bader_charge_e": -1.25, "moment_muB": 1.52, "segregation_on_the_coarser_mesh_eV": -0.082}}, {"height_ang": -3.53, "segregation_energy_eV": {"r2SCAN": 0.154}, "r2SCAN": {"without_the_guest": {"neighbours_ang": "1 Sc at 2.831, 1 Al at 2.871, 1 Al at 2.881, 2 Sc at 2.888, 1 Sc at 2.891, 2 Al at 2.897, 2 Al at 2.907, 1 Al at 2.945, 1 Al at 2.966", "bader_charge_e": -0.44}, "neighbours_ang": "1 Al at 2.755, 1 Al at 2.760, 1 Al at 2.786, 1 Al at 2.805, 1 Al at 2.812, 1 Al at 2.818, 1 Sc at 2.829, 1 Al at 2.839, 1 Sc at 2.889, 1 Sc at 2.902, 1 Sc at 2.910, 1 Al at 2.927", "move_off_the_site_ang": 0.02, "bader_charge_e": -0.95, "moment_muB": 1.63, "segregation_on_the_coarser_mesh_eV": 0.144}}, {"height_ang": -10.62, "segregation_energy_eV": {"r2SCAN": 0.003}, "r2SCAN": {"without_the_guest": {"neighbours_ang": "1 Sc at 2.883, 6 Al at 2.891, 3 Sc at 2.890, 2 Al at 2.895", "bader_charge_e": -0.42}, "neighbours_ang": "1 Al at 2.772, 3 Al at 2.783, 3 Al at 2.811, 1 Al at 2.820, 1 Sc at 2.896, 1 Sc at 2.902, 2 Sc at 2.910", "move_off_the_site_ang": 0.0, "bader_charge_e": -0.96, "moment_muB": 1.6, "segregation_on_the_coarser_mesh_eV": -0.007}}, {"height_ang": -10.63, "role": "the reference", "stands_at_eV": 0.0, "r2SCAN": {"without_the_guest": {"neighbours_ang": "1 Sc at 2.883, 5 Al at 2.890, 3 Sc at 2.890, 3 Al at 2.896", "bader_charge_e": -0.42}, "neighbours_ang": "2 Al at 2.776, 1 Al at 2.781, 1 Al at 2.788, 3 Al at 2.811, 1 Al at 2.820, 1 Sc at 2.892, 2 Sc at 2.909, 1 Sc at 2.913", "move_off_the_site_ang": 0.0, "bader_charge_e": -0.96, "moment_muB": 1.6}}], "relaxation_volume_at_the_reference_from_the_cell's_pressure_r2SCAN_ang3": -4.8, "clean_fault_r2SCAN": {"energy_mJ_per_m2": 603, "expansion_along_the_normal_ang": 0.19, "volume_for_each_site_ang3": 17.22}, "perfect_crystal_r2SCAN": {"space_group": "Pm-3m (221)", "unstrained_cell_to_which_the_indices_refer": {"a_ang": 4.087, "b_ang": 4.087, "c_ang": 4.087, "alpha": 90.0, "beta": 90.0, "gamma": 90.0}, "bulk_modulus_at_fixed_shape_and_sites_GPa": 94}, "structures_r2SCAN": {"about": "The atoms are those nearest the guest, in Å from it, with z along the fault's normal.", "cell_ang": [[8.669, -5.005, 0.0], [0.0, 10.01, 0.0], [-1.324, -0.765, 23.814]], "at_a_height_of_-1.05_ang": ["Co 0.000 0.000 0.000", "Al 2.738 -0.020 -0.069", "Al 1.406 -0.804 2.222", "Al -1.374 -0.793 2.276", "Al -2.788 0.031 0.008", "Al 0.022 -1.605 -2.339", "Al 1.408 -2.477 -0.001", "Al -1.442 2.474 0.017", "Sc 1.419 2.507 -0.169", "Al 1.389 0.802 -2.405", "Sc -1.457 -2.498 -0.139", "Sc -1.467 0.845 -2.421", "Sc 0.032 1.698 2.476", "Al 0.044 -3.323 2.331", "Al -2.862 1.734 2.337", "Al 2.932 1.712 2.320", "Al 2.859 -1.680 -2.456", "Al -0.036 3.346 -2.449", "Al -2.923 -1.669 -2.427", "Al -4.267 -0.786 2.350", "Sc 4.307 -2.497 -0.172", "Al 4.315 2.499 0.028", "Sc 4.297 0.825 -2.427", "Al -0.020 5.009 -0.029", "Al -1.409 4.206 2.352", "Al 2.871 3.332 -2.445", "Sc 0.072 -1.617 4.771", "Sc -2.847 -3.300 2.529", "Sc 1.424 -4.176 -2.441", "Al -1.392 0.878 4.775"], "at_the_reference": ["Co 0.000 0.000 0.000", "Al 0.014 -1.603 -2.264", "Al -0.021 1.605 2.267", "Al 2.781 -0.010 -0.012", "Al -2.788 0.009 0.012", "Al 1.406 -2.432 -0.006", "Al 1.407 0.806 -2.295", "Al -1.414 2.432 0.004", "Al -1.419 -0.811 2.299", "Sc 1.441 -0.847 2.360", "Sc -1.452 0.846 -2.373", "Sc 1.448 2.523 -0.009", "Sc -1.456 -2.523 0.005", "Al 2.873 1.667 2.358", "Al -2.887 -1.666 -2.354", "Al -0.002 3.341 -2.360", "Al -0.013 -3.341 2.365", "Al 2.897 -1.673 -2.367", "Al -2.910 1.673 2.370", "Sc 1.441 -0.833 -4.703", "Al 1.434 0.836 4.707", "Sc -1.454 4.161 2.345", "Sc 1.444 -4.163 -2.356", "Sc 4.330 0.832 -2.354", "Al 2.882 3.331 -2.365", "Al 2.884 -3.338 2.355", "Al -0.003 -1.664 4.716", "Al -1.442 -0.833 -4.716", "Al 4.331 2.503 -0.001", "Sc -4.340 -0.833 2.343"]}, "notes_on_the_results": {"doubts": ["In PBEsol the largest moments at the main sites are 0.26, 0.08 and 0 μB, unlike r²SCAN's, so its energies are of another magnetic state."]}, "run_times": ["r²SCAN relaxation of the perfect crystal, in our DFT code (4 atoms): 14 s on 8 vCPUs (AMD EPYC).", "a search of a boundary's structures on the learned potential PET-MAD (40 atoms): 36 s on 16 vCPUs (Intel Xeon).", "r²SCAN relaxation of a fault, with single points of it and of the perfect crystal, in our DFT code (40 atoms): 307 s on 16 vCPUs (AMD EPYC).", "a search of a guest's sites and forms on the learned potential PET-MAD (120 atoms): 68 s on 16 vCPUs (AMD EPYC).", "r²SCAN runs of the wide cell without a guest, in our DFT code, 2 runs (120 atoms): 142 to 313 s each on 16 vCPUs (Intel Xeon, Intel Xeon 6975P-C).", "r²SCAN relaxation and single point of a guest at one site, in our DFT code, 3 runs (120 atoms): 1,477 to 2,147 s each on 16 vCPUs (AMD EPYC, Intel Xeon).", "r²SCAN relaxation and single point of a guest at one site, in our DFT code, 7 runs (120 atoms): 887 to 2,989 s each on 32 vCPUs (AMD EPYC, AMD EPYC 9755, Intel Xeon).", "PBEsol search for the perfect crystal's volume, in our DFT code (4 atoms): 5 s on 8 vCPUs (AMD EPYC).", "PBEsol single points on r²SCAN's structures, in our DFT code (120 atoms): 597 s on 16 vCPUs (AMD EPYC).", "PBEsol single points on r²SCAN's structures, in our DFT code, 2 runs (120 atoms): 37 to 41 s each on one H100.", "RPBE search for the perfect crystal's volume, in our DFT code (4 atoms): 6 s on 8 vCPUs (AMD EPYC).", "RPBE single points on r²SCAN's structures, in our DFT code, 3 runs (120 atoms): 360 to 805 s each on 16 vCPUs (Intel Xeon, Intel Xeon 6975P-C)."]}